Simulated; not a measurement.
{"subject": "Segregation of B to the Σ13 (510)[001] symmetric tilt boundary of Mo (bcc)", "series": ["Guests at the Σ13 (510)[001] symmetric tilt boundary of Mo (bcc), in which the guest changes", "B at the grain boundaries of Mo (bcc), in which the boundary changes", "B at the Σ13 (510)[001] symmetric tilt boundary of bcc metals, in which the host changes"], "method": "Plane-wave PAW r²SCAN, at a cutoff of 450 eV, with no spin–orbit coupling, zero-point energy or entropy. The periodic cell has 126 sites and one guest for every 0.76 nm² of the boundary, 9.3 Å from its images. Its size is fixed, and its second boundary, whose atoms are held, is 13.2 Å away. The learned potential PET-MAD proposed forms at the boundary from 62 starts. r²SCAN relaxed 2 of those forms, mostly the likeliest to be lowest. The perfect crystal, in a cell of 128 sites, was searched likewise. The starts had the guest both on sites and in holes, and an atom that it replaces goes to the perfect crystal. A guest beside a vacancy wasn't tried, and a large one may lie lower there. Relaxations ran to 0.015 eV/Å, looser than the program's default, on 6 k-points with a Gaussian smearing of 0.25 eV. Each energy is a single point on 30 k-points, at a smearing of 0.15 eV, with a search for lower electronic states, extrapolated to no smearing. In those the program solves a few k-points and interpolates to the rest, which isn't its default, and the search's trials take a coarser mesh. The other cells' meshes are about as dense. The other methods are such single points on r²SCAN's lowest structures, scaled to their own volume of Mo: PBEsol (300 eV, lengths × 0.9932) and RPBE (300 eV, lengths × 1.008). Neighbours are an element's atoms up to 1.25 times as far as its nearest. A segregation energy is a form's energy less that of the guest's lowest form in the perfect crystal, so a negative one means that the boundary binds it. Whether the guest would dissolve or precipitate isn't tested.", "known_errors": "In our tests on 14 cases in metals, twice the area moved the lowest segregation energy by 0.04 eV on average (6% of the mean size, and at most 0.20 eV), and the change in the work of separation by 0.05 eV on average (5% of the mean size, and at most 0.39 eV). Harder searches on other potentials found a form over 0.05 eV lower, in the bulk or at the boundary, in none of 40 random cases, and on the faces in 1 of 40.", "lab_check": "This sort missed its lab check, of segregation energies in metals. Differences between guests' enthalpies in one metal were off by 0.43 eV, or 139% of their measured size. The median of three of our higher-energy boundaries stood for a polycrystal. Ours is the lowest site's energy at 0 K, while a measurement is made hot, and averages over many sites.", "clean_boundary": {"method": "r²SCAN", "crystal": "bcc", "sigma": 13, "disorientation_deg": 22.62, "energy_J_m2": 1.951, "excess_volume_A": 0.21, "work_of_separation_J_m2": 4.9, "roomiest_hole_radius_A": 2.31, "roomiest_hole_radius_in_the_bulk_A": 1.76, "repeat_in_coincidence_cells": 1, "found_by": "A search of 3,068 trials on interatomic potentials, ranked by the learned PET-MAD, varied the grains' slide, the boundary's number of atoms and its repeat, at the crystal's composition. r²SCAN relaxed the lowest candidates, and this is the lowest of those that ended soundly, or the simplest that ties with it."}, "in_the_perfect_crystal": [{"form": "interstitial", "r²SCAN": {"nearest_site_of_the_clean_cell_A": 1.58, "guest_to_neighbours_A": {"Mo": [1.98, 1.98, 2.2, 2.2, 2.21, 2.21]}, "guest_Voronoi_volume_A3": 9.6, "largest_move_of_the_host_A": 0.41, "guest_Bader_charge_e": -1.09}}, {"form": "in place of Mo", "r²SCAN": {"site_without_the_guest": {"neighbours": "14 Mo at a mean 2.91 Å", "Voronoi_volume_A3": 15.6}, "guest_off_that_site_A": 0.5, "guest_to_neighbours_A": {"Mo": [2.45, 2.45, 2.45, 2.46, 2.62, 3.02, 3.02, 3.03, 3.03]}, "guest_Voronoi_volume_A3": 14.9, "largest_move_of_the_host_A": 0.05, "guest_Bader_charge_e": -0.77, "above_the_lowest_eV": 0.35}}], "at_the_boundary": [{"form": "interstitial, on the plane", "such_places_per_nm2": 3.95, "r²SCAN": {"nearest_site_of_the_clean_cell_A": 2.27, "guest_to_neighbours_A": {"Mo": [2.32, 2.32, 2.36, 2.36, 2.38, 2.38, 2.38, 2.38]}, "guest_Voronoi_volume_A3": 10.9, "largest_move_of_the_host_A": 0.09, "guest_Bader_charge_e": -1.14, "segregation_energy_eV": -3.96}}, {"form": "in place of Mo, 1.3 Å from the plane", "such_places_per_nm2": 7.9, "r²SCAN": {"site_without_the_guest": {"neighbours": "10 Mo at a mean 2.78 Å", "Voronoi_volume_A3": 16.1}, "guest_off_that_site_A": 0.47, "guest_to_neighbours_A": {"Mo": [2.35, 2.35, 2.43, 2.49, 2.49, 2.65, 2.65, 2.66, 2.79]}, "guest_Voronoi_volume_A3": 13.0, "largest_move_of_the_host_A": 0.47, "guest_Bader_charge_e": -0.96, "segregation_energy_eV": -2.11}}], "lowest_form": {"segregation_energy_eV": {"r²SCAN": -3.96, "PBEsol": -3.95, "RPBE": -3.63}, "agreement": "The methods agree on the sign. In r²SCAN, PBEsol and RPBE the boundary binds the guest. They span 0.33 eV, or 8% of the largest."}, "cohesion": {"method": "The cell is parted at the weakest cut that was found for the clean boundary (others may be as weak) by 13 Å of vacuum, with a dipole correction, and relaxed. The change in the work of separation is the guest's energy on the faces less that in its lowest form at the boundary (Rice and Wang's measure), so a positive one strengthens it and a negative one embrittles it. This is ideal brittle parting, with no plasticity, and it matters only as far as the guest gathers there. r²SCAN relaxed 3 of the potential's forms on the faces.", "lab_check": "This sort passed its lab check, of the sign of a guest's effect on cohesion in metals. Most of those measurements are loose, and the size of the change is unchecked.", "with_the_guest_in_its_lowest_form_on_or_just_under_either_face": {"form": "added, in the outermost plane of a face", "r²SCAN": {"guest_to_neighbours_A": {"Mo": [2.22, 2.22, 2.28, 2.28, 2.33]}, "largest_move_of_the_host_A": 0.19, "guest_Bader_charge_e": -0.98, "change_in_work_function_eV": 0.14, "segregation_energy_eV": -3.17}, "change_in_work_of_separation_eV_per_guest": {"r²SCAN": 0.8, "PBEsol": 0.9, "RPBE": 0.81}, "at_this_coverage": {"r²SCAN": {"J_m2": 0.17, "percent_of_the_clean_work": 3.4}}, "agreement": "The methods agree on the sign. In r²SCAN, PBEsol and RPBE it raises the work of separation of the boundary. They span 0.10 eV, or 11% of the largest."}, "with_the_guest_left_where_that_cut_finds_it": "the same form"}, "structure": {"about": "The lowest form at the boundary, relaxed in r²SCAN, in Å, from the guest outwards. The boundary is normal to z.", "cell": [[4.726, 8.033, 0.0], [-4.726, 8.033, 0.0], [0.0, 0.0, 26.383]], "atoms": "B 0.00 0.00 0.00; Mo 1.57 -1.71 0.00; Mo -1.57 -1.71 0.00; Mo 0.00 -0.62 2.28; Mo 0.00 -0.62 -2.28; Mo 1.57 1.23 -1.29; Mo -1.57 1.23 1.29; Mo -1.58 1.23 -1.28; Mo 1.58 1.23 1.28; Mo 0.00 3.07 0.00; Mo 3.15 -0.61 -2.22; Mo -3.15 -0.61 2.22; Mo 3.16 -0.61 2.22; Mo -3.16 -0.61 -2.22; Mo 0.00 -3.58 1.62; Mo 0.00 -3.58 -1.62; Mo 0.00 2.55 2.99; Mo 0.00 2.55 -2.99; Mo 1.58 -2.40 -3.47; Mo 1.59 -2.40 3.47; Mo -1.58 -2.40 3.47; Mo -1.59 -2.40 -3.47; Mo 1.58 0.67 4.19; Mo 1.58 0.67 -4.19; Mo -1.58 0.67 -4.19; Mo -1.58 0.67 4.19; Mo -1.57 4.43 1.62; Mo -1.57 4.43 -1.62; Mo 1.57 4.43 -1.62; Mo 1.57 4.43 1.62; Mo 3.16 2.56 -2.99; Mo -3.16 2.56 2.99; Mo 3.16 2.56 2.99; Mo -3.16 2.56 -2.99; Mo -1.58 -4.93 0.00; Mo 1.58 -4.93 0.00; Mo 0.00 -1.17 5.36; Mo 0.00 -1.17 -5.36; Mo 0.00 6.21 0.00; Mo 1.57 3.79 -4.76; Mo -1.58 3.79 -4.76; Mo 1.58 3.79 4.76; Mo -1.58 3.79 4.76; Mo 0.00 1.93 6.00; Mo 0.00 1.93 -6.00; Mo 3.15 -1.17 5.34; Mo 3.15 -1.17 -5.34; Mo -3.15 -1.17 5.34; Mo -3.15 -1.17 -5.34; Mo 0.00 -4.24 4.75; Mo 0.00 -4.24 -4.75; Mo 0.00 5.63 3.46; Mo 0.00 5.63 -3.47; Mo 0.01 -6.78 1.27; Mo -0.01 -6.78 -1.27; Mo 3.15 1.93 6.00; Mo -3.15 1.93 6.00; Mo 3.15 1.93 -6.00; Mo -3.15 1.93 -6.00; Mo -1.58 0.07 7.21; Mo -1.58 0.07 -7.21; Mo 1.57 0.07 -7.21; Mo 1.58 0.07 7.21; Mo 1.58 -3.02 6.61; Mo -1.58 -3.02 6.61; Mo 1.57 -3.02 -6.61; Mo -1.58 -3.02 -6.61; Mo 0.00 5.02 6.61; Mo 0.00 5.02 -6.61; Mo 0.00 -7.36 -4.18; Mo 0.00 -7.36 4.18; Mo -1.58 3.17 7.87; Mo 1.58 3.17 7.87; Mo 1.57 3.17 -7.87; Mo -1.58 3.17 -7.87; Mo 0.00 -1.79 8.46; Mo 0.00 -1.79 -8.46; Mo 0.00 1.33 9.03; Mo 0.00 1.33 -9.03; Mo 3.15 -1.79 8.46; Mo -3.15 -1.79 8.46; Mo 3.15 -1.79 -8.46; Mo -3.15 -1.79 -8.46; Mo 0.00 -4.87 7.87; Mo 0.00 -4.87 -7.87; Mo 3.15 1.33 9.03; Mo -3.15 1.33 9.03; Mo 3.15 1.33 -9.03; Mo -3.15 1.33 -9.03; Mo 1.57 -0.55 10.22; Mo -1.58 -0.55 10.22; Mo 1.57 -0.56 -10.22; Mo -1.58 -0.55 -10.22; Mo -1.58 -3.64 9.74; Mo 1.57 -3.64 9.74; Mo 1.57 -3.64 -9.74; Mo -1.58 -3.64 -9.74; Mo 0.00 4.40 9.74; Mo 0.00 4.39 -9.74; Mo 0.00 -7.96 7.21; Mo 0.00 -7.96 -7.21; Mo 1.57 2.62 11.01; Mo -1.58 2.62 11.00; Mo 1.57 2.62 -11.01; Mo -1.58 2.62 -11.01; Mo 0.00 -2.43 11.58; Mo 0.00 -2.43 -11.59; Mo 0.00 0.77 11.92; Mo 0.00 0.77 -11.92; Mo 3.15 -2.43 11.58; Mo -3.15 -2.43 11.58; Mo 3.15 -2.43 -11.59; Mo -3.15 -2.43 -11.59; Mo 0.00 -5.42 11.00; Mo 0.00 -5.42 -11.00; Mo 3.15 0.77 11.92; Mo -3.15 0.77 11.92; Mo 3.15 0.77 -11.92; Mo -3.15 0.77 -11.92; Mo 0.00 7.48 10.22; Mo 0.00 7.48 -10.22; Mo 1.57 -1.07 13.19; Mo -1.58 -1.07 13.19; Mo 0.00 3.81 13.19; Mo 1.57 -4.22 13.19; Mo -1.58 -4.22 13.19; Mo 0.00 6.96 13.19"}, "run_times": ["relaxations with the learned potential PET-MAD, which propose the guest's sites, 3 runs (126 to 128 atoms): 59 to 170 s each on 16 vCPUs (AMD EPYC).", "r²SCAN relaxation, 8 runs (126 to 129 atoms): 170 to 569 s each on 8 vCPUs (AMD EPYC).", "r²SCAN single point, with a search for lower electronic states, in the DFT code, 3 runs (126 to 128 atoms): 340 to 1,208 s each on 16 vCPUs (AMD EPYC, Intel Xeon).", "r²SCAN single point, with a search for lower electronic states, in the DFT code (129 atoms): 31 s on one H100.", "r²SCAN single point, with a search for lower electronic states, in the DFT code, 5 runs (126 to 128 atoms): 36 to 72 s each on one H200.", "PBEsol stresses of the perfect crystal, for its lattice, in the DFT code (1 atoms): 5 s on 16 vCPUs (AMD EPYC).", "PBEsol single point, with a search for lower electronic states, in the DFT code, 5 runs (126 to 129 atoms): 19 to 24 s each on one H200.", "PBEsol single point, with a search for lower electronic states, in the DFT code (128 atoms): 144 s on 16 vCPUs (AMD EPYC).", "RPBE stresses of the perfect crystal, for its lattice, in the DFT code (1 atoms): 4 s on 16 vCPUs (AMD EPYC).", "RPBE single point, with a search for lower electronic states, in the DFT code (129 atoms): 24 s on one H100.", "RPBE single point, with a search for lower electronic states, in the DFT code (128 atoms): 100 s on 16 vCPUs (AMD EPYC).", "RPBE single point, with a search for lower electronic states, in the DFT code, 4 runs (126 to 127 atoms): 22 to 26 s each on one H200.", "r²SCAN relaxation, 5 runs (126 to 127 atoms): 16 to 19 s each on one H200."]}